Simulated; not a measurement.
{"material": "amorphous Si₅₈Al₂₃Sc₁₉ oxide", "family": "silicate, aluminate and oxynitride glasses", "design": {"Al": 23, "Mg": 0, "Sr": 0, "La": 0, "Y": 0, "Sc": 19, "Ta": 0, "Ti": 0, "nitrogen": 0}, "nominal_atomic_percent": {"Si": 20.79, "Al": 8.24, "Sc": 6.81, "O": 64.16}, "method": "One small cell of this glass, which a learned potential quenched from the melt. r²SCAN in the DFT code relaxed the atoms without spin, in a cell whose volume the potential had set, and HSE06 was run on the result. A gap lies between a cell's highest filled and lowest empty levels at Γ, so tail and defect states count. The formation energy is from the elements' crystals and O₂ and N₂ molecules, with no correction. The quench is many orders of magnitude faster than any real melt's, and the glass has no hydrogen or pores, so a deposited film may be denser or lighter. This composition may crystallise or unmix when it is really melted.", "check_against_measurements": "None of these values has been checked against measurements.", "atoms_in_the_cell": {"Al": 6, "O": 50, "Sc": 6, "Si": 16}, "shows_crystalline_order": false, "formation_energy_ev_per_atom": -3.095, "r2scan_gap_ev": 4.73, "hse06_gap_ev": 6.034, "relaxation": {"converged": true, "steps": 17, "energy_change_ev": -0.197, "largest_force_left_ev_per_angstrom": 0.049}, "structure_from_the_learned_potential": {"cubic_cell_side_angstrom": 10.282, "positions_angstrom": {"Al": [[4.194, 4.079, 1.271], [7.625, 5.914, 7.902], [4.578, 4.79, 8.406], [8.765, 3.492, 6.365], [8.176, 9.139, 4.911], [6.878, 2.488, 1.082]], "O": [[1.46, 7.495, 3.204], [7.742, 1.007, 1.458], [4.872, 3.825, 7.039], [3.586, 3.128, 4.794], [2.422, 8.022, 6.768], [7.578, 3.438, 2.38], [5.692, 1.937, 5.369], [9.597, 9.176, 8.969], [8.664, 9.32, 6.593], [5.32, 9.632, 5.345], [0.46, 6.923, 8.166], [3.166, 4.624, 2.616], [1.583, 3.179, 0.89], [4.619, 10.2, 0.562], [3.354, 7.881, 0.998], [3.43, 6.055, 7.951], [6.101, 5.577, 9.042], [0.09, 3.137, 6.978], [0.796, 0.479, 7.131], [1.373, 2.89, 3.444], [9.295, 6.509, 3.104], [8.957, 8.527, 1.355], [7.487, 0.39, 4.273], [1.817, 2.239, 8.745], [7.768, 2.304, 7.141], [9.505, 1.658, 9.034], [7.385, 0.134, 8.73], [7.978, 5.097, 6.372], [4.519, 7.472, 3.929], [5.075, 7.419, 6.557], [0.056, 1.201, 1.936], [7.033, 2.623, 9.66], [9.648, 9.009, 4.032], [5.859, 7.853, 0.24], [5.016, 2.471, 1.362], [0.222, 7.199, 5.581], [10.263, 6.33, 0.567], [7.67, 6.186, 1.063], [1.216, 4.777, 9.108], [8.859, 5.225, 8.914], [1.932, 5.123, 4.94], [5.212, 5.448, 1.192], [4.063, 8.594, 8.789], [5.1, 0.587, 3.1], [3.621, 3.985, 9.795], [2.773, 1.159, 1.965], [8.772, 3.258, 4.62], [5.847, 4.467, 4.57], [7.515, 7.637, 8.2], [7.051, 7.796, 4.738]], "Sc": [[8.653, 1.84, 3.168], [3.189, 6.859, 2.658], [0.459, 8.82, 7.142], [9.185, 10.252, 0.532], [1.587, 6.082, 6.626], [7.673, 4.828, 3.997]], "Si": [[1.418, 2.049, 2.056], [5.037, 3.423, 5.493], [7.861, 1.744, 8.617], [4.431, 8.633, 0.098], [4.355, 0.962, 1.743], [8.183, 9.082, 8.15], [10.272, 5.853, 9.289], [2.011, 3.52, 9.671], [2.483, 3.963, 3.999], [0.468, 1.849, 7.874], [9.056, 6.943, 1.487], [0.075, 7.552, 3.988], [5.864, 0.609, 4.523], [6.246, 6.29, 0.307], [5.476, 8.012, 5.083], [3.794, 7.62, 7.534]]}}, "structure_relaxed_by_dft": {"cubic_cell_side_angstrom": 10.282, "positions_angstrom": {"Al": [[4.048, 3.985, 1.211], [7.643, 5.918, 7.879], [4.593, 4.819, 8.306], [8.74, 3.485, 6.367], [8.196, 9.183, 4.941], [6.84, 2.481, 1.096]], "O": [[1.407, 7.494, 3.225], [7.805, 1.046, 1.453], [4.869, 3.879, 6.923], [3.623, 3.137, 4.673], [2.391, 8.049, 6.724], [7.563, 3.422, 2.397], [5.817, 2.088, 5.226], [9.597, 9.15, 8.978], [8.682, 9.334, 6.625], [5.395, 9.76, 5.428], [0.522, 6.826, 8.195], [3.157, 4.721, 2.599], [2.147, 2.979, 0.94], [4.597, 10.114, 0.604], [3.287, 7.814, 1.02], [3.413, 6.069, 7.89], [6.117, 5.557, 8.972], [0.064, 3.146, 7.0], [0.752, 0.476, 7.13], [1.381, 2.911, 3.393], [9.217, 6.553, 3.109], [8.86, 8.57, 1.359], [7.585, 0.467, 4.31], [1.779, 2.186, 8.748], [7.763, 2.28, 7.152], [9.468, 1.638, 9.05], [7.382, 0.115, 8.778], [7.964, 5.092, 6.348], [4.481, 7.638, 3.977], [5.048, 7.532, 6.583], [0.138, 1.257, 1.828], [6.985, 2.617, 9.669], [9.656, 9.037, 4.043], [5.766, 7.741, 0.229], [4.953, 2.396, 1.374], [0.125, 7.166, 5.582], [10.19, 6.42, 0.576], [7.63, 6.175, 1.048], [1.113, 4.655, 9.415], [8.855, 5.211, 8.907], [1.937, 5.124, 4.909], [5.24, 5.232, 1.106], [3.954, 8.584, 8.823], [5.277, 0.525, 3.081], [3.663, 3.978, 9.639], [2.819, 0.935, 2.229], [8.776, 3.297, 4.611], [5.827, 4.616, 4.506], [7.522, 7.636, 8.19], [7.034, 7.873, 4.783]], "Sc": [[8.707, 1.893, 3.137], [3.169, 6.918, 2.748], [0.459, 8.834, 7.204], [9.208, 10.259, 0.504], [1.547, 6.128, 6.549], [7.669, 4.861, 4.014]], "Si": [[1.56, 1.941, 2.107], [5.052, 3.503, 5.376], [7.821, 1.727, 8.628], [4.363, 8.56, 0.12], [4.383, 0.866, 1.813], [8.175, 9.084, 8.16], [10.255, 5.829, 9.346], [2.092, 3.446, 9.654], [2.487, 3.998, 3.943], [0.416, 1.84, 7.882], [8.976, 6.988, 1.492], [0.028, 7.567, 3.995], [5.967, 0.678, 4.533], [6.21, 6.193, 0.275], [5.469, 8.136, 5.123], [3.743, 7.648, 7.529]]}}, "run_times": ["a learned potential's quench at 7 K/ps in LAMMPS, 4 melts to a run, 4 runs (399 atoms): 3,148 to 3,287 s each on 4 vCPUs (Intel Xeon).", "a learned potential's quench of 6 small cells in LAMMPS (81 atoms): 222 s on 4 vCPUs (AMD EPYC).", "r²SCAN relaxation, 6 runs (78 to 81 atoms): 17 to 53 s each on 16 vCPUs (AMD EPYC).", "r²SCAN single point, 6 runs (78 to 81 atoms): 5 to 11 s each on 16 vCPUs (AMD EPYC, Intel Xeon).", "HSE06 single point, 6 runs (78 to 81 atoms): 13 to 21 s each on 16 vCPUs (AMD EPYC, Intel Xeon)."]}